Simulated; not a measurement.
{"formula": "Sr2InGe", "space_group": "Amm2", "property": "orbital make-up of the electronic states", "method": {"name": "r²SCAN, with Löwdin's projections of the states", "program": "our DFT code", "known_error": "In our tests on 61 crystals, our DFT code and VASP agreed within 0.05 eV on a centre and 1 point on a share nine times in ten, but another choice of orbitals often changes a share by 10 to 60% of itself, and typically moves a centre by 0.1 eV, or by 0.3 for an early metal's d and 0.7 for a metal's p."}, "notes": ["Our DFT code projects the states on free atoms' orbitals, made orthogonal by Löwdin's method, and our own script averages over energy, so counts and shares are approximate.", "A shell's centre is the mean energy of the middle 80% of its filled states, over all its element's atoms, and its marks are the means around their 10% and 90% points. Its count includes its share of the bonds, so a formally empty shell has one too.", "Energies are from the Fermi level, and states are counted down to −17 eV. A shell may have gaps between its marks, so its centre is a mean and needn't be a level. Weight in a distant band can pull a mark far out, and the centre too.", "Densities of states are of both spins, and are converged to about 5%, except beside narrow peaks and in dips. Those at the Fermi level are averaged over about 0.1 eV, so beside a steep edge they take in its tail.", "The rest of the states lies in shells that aren't named, such as most elements' outer s, or in no orbital, as between the atoms. Most metals' empty p shells aren't projected on, so their neighbours' counts and shares take in part of that weight.", "The empty d shell of Sr is projected on for the shares, and not for the counts.", "The d shell of Sr is wide enough to take in part of the neighbours' states, so its weight at the Fermi level can be too high.", "These states are calculated without spin–orbit coupling, which would split In 5p."], "values": {"filled_shells": {"In 5s": {"electrons_per_atom": 1.4, "centre_eV": -5.21, "lower_mark_eV": -8.3, "upper_mark_eV": -2.6}, "In 5p": {"electrons_per_atom": 2.7, "centre_eV": -1.5, "lower_mark_eV": -5.6, "upper_mark_eV": -0.3}, "Ge 4s": {"electrons_per_atom": 1.6, "centre_eV": -7.79, "lower_mark_eV": -8.7, "upper_mark_eV": -4.3}, "Ge 4p": {"electrons_per_atom": 3.7, "centre_eV": -1.51, "lower_mark_eV": -4.1, "upper_mark_eV": -0.5}}, "states_at_the_fermi_level_per_eV_per_atom": 0.28, "mean_states_per_eV_per_atom_in_ranges_from_the_fermi_level": {"−1.5 to 0 eV": 0.71, "−0.3 to 0 eV": 0.36, "0 to 0.3 eV": 0.27, "0 to 1.5 eV": 0.47}, "shares_at_the_fermi_level_percent": {"Sr 4d": 46, "In 5p": 35, "Ge 4p": 14, "In 5s": 1, "the rest": 4}, "states_at_the_fermi_level_per_eV_per_atom_of_its_element": {"Sr 4d": 0.26, "In 5s": 0.01, "In 5p": 0.39, "Ge 4s": 0.002, "Ge 4p": 0.16}}, "structure": {"cell": {"a": 4.475, "b": 4.819, "c": 12.047}, "sites": [["Sr", "2a", 0, 0, 0], ["Sr", "2b", 0.5, 0, 0.28], ["In", "2a", 0, 0, 0.7042], ["Ge", "2b", 0.5, 0, 0.5635]], "relaxed_in": "r²SCAN", "starting_structure": "a guess, made by putting other elements into a known structure and scaling its cell"}, "ground_state": {"method": "r²SCAN", "program": "our DFT code", "energy_above_hull_meV_per_atom": 3, "magnetic_order": "none"}, "notes_on_the_results": {"notes": ["Within 1.5 eV of the Fermi level the density of states, per eV and atom and averaged over about 0.1 eV, is highest (1.26) at −0.75 eV. It stays above half of that from −1.23 to −0.43 eV. Within 1.5 eV of the Fermi level it is lowest (0.27) at +0.10 eV."]}, "run_times": {"this_property": ["Our DFT code, r²SCAN single point with density of states, 2 runs (4 atoms, 8×8×8 k-mesh, 15×15×15 k-mesh for the density of states): 24 to 25 s each on 16 vCPUs (AMD EPYC).", "Of these, the runs added for the analysis of the shells (methods run: r²SCAN) used 6.4 vCPU-minutes.", "Of these, the runs added for the analysis of the Fermi level (methods run: r²SCAN) used 6.7 vCPU-minutes.", "A calculation may also rest on runs that weren't added for it."]}}